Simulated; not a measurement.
{"formula": "Cu3V4Se8", "space_group": "Cm", "property": "magnetic ground state among collinear orders", "method": {"name": "r²SCAN", "program": "dft", "known_error": "On metals of V to Ni other than oxides and halides in our tests, it told rightly whether a magnet has a net moment or is an antiferromagnet in 82 of 96, made strong magnets' net moments 14% too large on average, and gave moments to 13 of 22 that have no magnetic order. Its competing phases and elements may have used any of our builds. Put on one zero, their energies agreed within 0.13 meV per atom in nine of ten, but about one magnetic run in fifty ended in another state."}, "notes": ["The moments are spins alone, and a site's is that within a sphere whose radius is about 0.4 of its atom's shortest bond.", "A label such as Cu1 counts that element's sites, in the structure's order.", "The polarisation is averaged over about 0.1 eV.", "Moments that are too large can reverse the polarisation's sign, as they do in iron.", "In our tests r²SCAN made most magnetic metals' net moments too large, a few by over half. A weak moment can be several times too large, and even a large one may not be real.", "Without a U, r²SCAN can turn an insulating sulfide or selenide with moments into a metal, as r²SCAN did GaV₄S₈ in our tests, though most such metals had no gap in HSE06 either."], "caution": "Some of these results are doubtful; see the notes after them.", "structure": {"cell": {"a": 12.599, "b": 7.428, "c": 7.586, "beta": 123.94}, "sites": [["Cu", "2a", 0, 0, 0], ["Cu", "4b", 0.2464, 0.2352, 0.9895], ["V", "2a", 0.3761, 0, 0.58], ["V", "2a", 0.8311, 0, 0.565], ["V", "4b", 0.1085, 0.2745, 0.5653], ["Se", "2a", 0.0919, 0, 0.788], ["Se", "2a", 0.1275, 0, 0.3736], ["Se", "2a", 0.5983, 0, 0.3151], ["Se", "2a", 0.6113, 0, 0.8316], ["Se", "4b", 0.3549, 0.2468, 0.8085], ["Se", "4b", 0.3661, 0.2551, 0.3577]], "relaxed_in": "r²SCAN", "starting_structure": "a guess, made by putting other elements into another crystal's structure, and relaxing or resizing it with learned potentials"}, "values": {"magnetic_order": "ferromagnetic", "kind_of_order_is_decided_in_this_method": true, "net_moment_μB_per_formula_unit": 7.08, "magnetisation_T": 0.28, "site_moments_μB": {"Cu1": -0.11, "Cu2": -0.1, "V1": 1.84, "V2": 1.76, "V3": 1.82, "Se1": -0.09, "Se2": -0.11, "Se3": -0.13, "Se4": -0.12, "Se5": -0.1, "Se6": -0.1}, "spin_polarisation_at_fermi_level_percent": 68, "list_of_orders": [{"order": "parallel spins", "energy_meV_per_magnetic_atom": 0}, {"order": "spins opposed in none of the V2–V3 pairs at 3.27 Å, none of the V1–V3 pairs at 3.43 Å, none of the V1–V2 pairs at 3.75 Å and all at 6.39 Å", "energy_meV_per_magnetic_atom": 13.7}, {"order": "spins opposed in none of the V2–V3 pairs at 3.27 Å, none of the V1–V3 pairs at 3.43 Å, half of the V1–V2 pairs at 3.75 Å and none at 6.39 Å", "energy_meV_per_magnetic_atom": 34}, {"order": "spins opposed in all of the V2–V3 pairs at 3.27 Å, none of the V1–V3 pairs at 3.43 Å, none of the V1–V2 pairs at 3.75 Å and none at 6.39 Å", "energy_meV_per_magnetic_atom": 70}]}, "ground_state": {"method": "r²SCAN", "program": "dft", "energy_above_hull_meV_per_atom": 72}, "notes_on_the_results": {"notes": ["By their coarse meshes of k-points, the list's energies can be several meV off.", "This is the lowest state found from 19 collinear starts. The list's distances and energies, per V, are from rougher runs with fewer k-points, on the structure relaxed from parallel spins. With the two compared states relaxed and with the full k-points, the best other state lies 13.0 meV per V higher. The list leaves out further states, from +34 up.", "It isn't a half-metal: the minority spin has a gap of 0.77 eV, but the Fermi level lies 0.17 eV below it."]}}